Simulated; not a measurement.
{"series": "Adsorption of the compounds MCl4 on Si(111), with one H on each top Si atom", "what_changes": "the central atom M", "about": "These values are gathered from the members' own records, and the series may have further members that aren't given here. A pair of members is compared in the methods that have both. The methods disagree on it if two put it in opposite orders, each by more than any stated margin, and it's otherwise too close to tell if one is within that margin. Signs are counted likewise. A percentage is null where the mean size is within the margin. Agreement between methods doesn't show that they're right.", "quantities": [{"quantity": "adsorption energy, in eV", "methods_and_checks": ["Plane-wave PAW DFT, with one adsorbate in a periodic slab's cell. A learned potential proposed the poses, r²SCAN+rVV10 relaxed the best, and the other functionals took its lowest structure, which they relaxed again on metals and left as it was elsewhere, so another form may be lower in them. Each value is for the lowest structure found in which the adsorbate stays whole, counted from the clean slab and the free adsorbate, and is negative for binding. A member that reacted in every start, or in effect in its lowest structure, is missing. Reactions weren't searched for and no barrier was calculated, so a member with no remark on a lower product may be only metastable too. Members can also differ in their cell, as each one's coverage shows, and unlike surfaces in their slab's thickness and in how fully they're ended."], "members": [{"member": "SiCl4", "note": "0.9 per nm²; no bond to the surface; its class is unchecked against measurements", "r²SCAN+rVV10": -0.26, "rev-vdW-DF2": -0.28, "RPBE-D3": -0.29, "HSE06-D3": -0.41, "ωB97M-V": -0.34}, {"member": "GeCl4", "note": "0.9 per nm²; no bond to the surface; its class is unchecked against measurements", "r²SCAN+rVV10": -0.28, "rev-vdW-DF2": -0.29, "RPBE-D3": -0.3, "HSE06-D3": -0.43, "ωB97M-V": -0.35}, {"member": "ZrCl4", "note": "0.9 per nm²; Zr partly bonded to the surface's H at 2.59 Å; its class is unchecked against measurements", "r²SCAN+rVV10": -0.36, "rev-vdW-DF2": -0.36, "RPBE-D3": -0.39, "HSE06-D3": -0.59, "ωB97M-V": -0.45}, {"member": "SnCl4", "note": "0.9 per nm²; no bond to the surface; its class is unchecked against measurements", "r²SCAN+rVV10": -0.31, "rev-vdW-DF2": -0.33, "RPBE-D3": -0.33, "HSE06-D3": -0.49, "ωB97M-V": -0.39}, {"member": "HfCl4", "note": "0.9 per nm²; Hf partly bonded to the surface's H at 2.59 Å; its class is unchecked against measurements", "r²SCAN+rVV10": -0.35, "rev-vdW-DF2": -0.35, "RPBE-D3": -0.38, "HSE06-D3": -0.57, "ωB97M-V": -0.44}], "agreement": {"margin": 0.05, "all methods": {"on_each_member's_sign": {"agree": 5, "disagree": 0}, "on_each_pair's_order": {"agree": 4, "disagree": 0, "too_close_to_tell": 6}}, "rev-vdW-DF2 against r²SCAN+rVV10": {"on_each_member's_sign": {"agree": 5, "disagree": 0}, "on_each_pair's_order": {"agree": 4, "disagree": 0, "too_close_to_tell": 6}, "mean_difference": -0.01, "mean_absolute_difference_as_percent_of_the_mean_size": 3.2, "mean_absolute_difference_in_changes_between_members_as_percent_of_their_mean_size": 22.2}, "RPBE-D3 against r²SCAN+rVV10": {"on_each_member's_sign": {"agree": 5, "disagree": 0}, "on_each_pair's_order": {"agree": 4, "disagree": 0, "too_close_to_tell": 6}, "mean_difference": -0.026, "mean_absolute_difference_as_percent_of_the_mean_size": 8.3, "mean_absolute_difference_in_changes_between_members_as_percent_of_their_mean_size": 11.1}, "HSE06-D3 against r²SCAN+rVV10": {"on_each_member's_sign": {"agree": 5, "disagree": 0}, "on_each_pair's_order": {"agree": 4, "disagree": 0, "too_close_to_tell": 6}, "mean_difference": -0.186, "mean_absolute_difference_as_percent_of_the_mean_size": 59.6, "mean_absolute_difference_in_changes_between_members_as_percent_of_their_mean_size": 85.2}, "ωB97M-V against r²SCAN+rVV10": {"on_each_member's_sign": {"agree": 5, "disagree": 0}, "on_each_pair's_order": {"agree": 4, "disagree": 0, "too_close_to_tell": 6}, "mean_difference": -0.082, "mean_absolute_difference_as_percent_of_the_mean_size": 26.3, "mean_absolute_difference_in_changes_between_members_as_percent_of_their_mean_size": 18.5}}}]}